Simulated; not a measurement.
{"material": "Pbcn Mo₂C(101) on Fm-3m K₂O(110)", "family": "metals on semiconductors and insulators", "design": {"substrate": "K2O", "film": "Mo2C", "fit": 1}, "method": "One abrupt interface between two stoichiometric slabs in vacuum, at 0 K, with the film strained to the substrate. Indices are on the axes of each space group's standard setting. Each crystal was relaxed beforehand in r²SCAN+rVV10 in VASP. The learned potential PET-MAD ranked its faces and endings, and with D3 chose the arrangement, and but for magnetic metals and some other magnets set the film's thinning and inner displacements and each slab's far face, which DFT holds as they are. r²SCAN+rVV10 in our DFT code (PAW, 480 eV, dipole correction) relaxed up to 6 Å on each side of the interface, and the same atoms of each slab alone, for up to three pairs of endings. The values are those of the pair with the highest work of separation less the cost of its two cuts, which is the potential's less what the bare slabs gain in DFT. Band edges are those of the unstrained bulk crystals in HSE06, plus any spin–orbit shift from r²SCAN in VASP, lined up by the atoms' potentials in each slab's middle, and followed to the interface along any field there.", "check_against_measurements": {"summary": "The barriers were compared with published measurements on 249 pairs, whatever face was measured and with a pair's two barriers related by its measured gap, and were 0.45 eV off for electrons and 0.53 for holes (root mean square), with the largest misses on wide gaps. Their differences between two substrates under one metal beat predicting none, though for electrons only narrowly without the gaps of over 5 eV, but those between two metals on one substrate didn't: they were 0.44 eV off against 0.38, though 70% of those measured at 0.2 eV or more had the right sign. The works were compared with those of 62 pairs, mostly from liquid drops on ceramics or glass and then raised by 28% (the median by which the solid metals' calculated surface energies exceed their liquids' measured surface tensions), and were 0.76 J/m² too high on average, most of all on nitrides, SiC and diamond, and their differences were worse than predicting none (1.04 against 0.54 J/m²). The dipole is unchecked. Where two metals' barriers were calculated to differ by 0.65 eV or more, the measured difference was typically a third of that, so a ranking of metals is the calculation's, and may not hold in real contacts. The 25 electron barriers that were calculated at 0.6 eV or less, with 1.5 eV or more for holes, were 0.5 eV too low on average. About a fifth of the library was added after this comparison: most of its magnets, ordered alloys and semimetals, every crystal of over 24 atoms, and those with Pr, Nd or a noble gas. Eleven electron barriers with those metals, seven of them Cr's, were then 0.77 eV off, or 0.43 without Cr on BN, which was 2.2 eV too low. Three more were stopped unfinished.", "properties": {"electron barrier": {"bar": "missed, with an error in a change of substrate of 0.63 eV, against a bar of 0.40 and 1.31 for predicting no change", "least_change_taken_as_resolved": "0.65 eV"}, "hole barrier": {"bar": "missed, with an error in a change of substrate of 0.80 eV, against a bar of 0.40 and 1.71 for predicting no change", "least_change_taken_as_resolved": "0.8 eV"}}, "failed": {"a barrier's change between two metals on one substrate": "an error of 0.44 eV, against a bar of 0.40 and 0.38 for predicting no change", "work of separation": "an error in a change of 1.04 J/m², against a bar of 0.45 and 0.54 for predicting no change"}}, "known_limit": "Against measurements of liquid metals on crystals with a gap, this method's works of separation did worse than predicting no change. They are those of ideal, clean faces, and can be many times the measured ones, above all on diamond, SiC and nitrides. Our DFT code often warns that a k-mesh, which is shifted off Γ, lacks the crystal's symmetry. For 107 bulk crystals with that warning, the HSE06 gaps were within 0.1 eV of VASP's. Its effect on the slabs is untested.", "warnings": ["Nothing tests how far the two crystals would react in time, or whether this interface could be grown. Other faces, endings or oxygen contents can give very different values."], "caution": "Some of these results are doubtful; see the notes after them.", "substrate": {"formula": "K2O", "space_group": "Fm-3m", "lattice_lengths_A": [6.331, 6.331, 6.331], "face": "(110)", "cells_in_the_ending": 1, "outer_planes_before_relaxing": "K₂O, K₂O at 2.2 Å", "on_the_relaxed_bare_face": "each element's outermost atom lies at a depth of 0.0 Å for K and 0.3 Å for O", "hse06_gap_eV": 3.22, "r2scan_rvv10_gap_without_spin_orbit_coupling_eV": 2.21, "spin_orbit_coupling_included": false, "bare_ionisation_energy_eV": 3.21, "bare_electron_affinity_eV": -0.0}, "film": {"formula": "Mo2C", "space_group": "Pbcn", "lattice_lengths_A": [4.721, 6.046, 5.207], "face": "(101)", "cells_in_the_ending": 1, "outer_planes_before_relaxing": "Mo₂C₂, Mo₂ at 0.6 Å, Mo₂C₂ at 1.9 Å, Mo₂ at 2.3 Å", "on_the_relaxed_bare_face": "each element's outermost atom lies at a depth of 0.0 Å for C and 0.2 Å for Mo", "note": "The lattice lengths are the unstrained crystal's, and the bare levels the strained film's.", "bare_work_function_eV": 4.28}, "fit": "2 cells of Mo₂C(101) on 3 of K₂O(110), with [010] along [001], in 85.0 Å² and 165 atoms; the film is strained by +4.7% and −4.5% in the plane and −0.2% along its normal", "values": {"electron_barrier_eV": 0.34, "hole_barrier_eV": 2.88, "work_of_separation_J_per_m2": 1.79, "shortest_distance_across_A": 1.89, "interface_dipole_eV": 3.94}, "standard_errors": {"electron_barrier_eV": 0.2, "hole_barrier_eV": 0.2, "interface_dipole_eV": 0.2}, "definitions": {"electron_barrier_eV": "The substrate's conduction edge less the Fermi level.", "hole_barrier_eV": "The Fermi level less the substrate's valence edge.", "work_of_separation_J_per_m2": "The energy to part the interface into two relaxed slabs, with the film still strained.", "shortest_distance_across_A": "The shortest distance between an atom of the substrate and one of the film.", "interface_dipole_eV": "How far joining raises the film's levels against the substrate's, from where a common vacuum level puts them.", "standard_errors": "Rough allowances for tied endings, a field in a slab, charge in r²SCAN's bands or a semimetal's gap on the k-mesh. They aren't statistical, and leave out the method's own error."}, "search": ["the learned potential PET-MAD, with D3's dispersion, relaxed 30 placings of 3 pairs of endings, and has a work of separation of 2.00 J/m² for this one", "K₂O ends, before relaxing and in one cell of its face, in K₂O, K₂O at 2.2 Å", "Mo₂C ends, before relaxing and in one cell of its face, in Mo₂C₂, Mo₂ at 0.6 Å, Mo₂C₂ at 1.9 Å, Mo₂ at 2.3 Å"], "other_endings": ["in the same DFT with Mo₂C ending in Mo, Mo₂C₂ at 1.3 Å, Mo₂ at 1.7 Å, Mo₂C₂ at 3.1 Å (the cut goes through a plane of Mo₂C₂, and leaves it partly filled, with Mo), which ranks 0.07 J/m² behind: electron barrier 1.43 eV, hole barrier 1.79 eV, dipole +2.58 eV and work of separation 1.86 J/m², with a bare work function of 4.01 eV for Mo₂C and Mo–O nearest across (its joined cell's furthest atom, of K, moved 1.71 Å; less sure, for a rearranged joined cell)", "in the same DFT with Mo₂C ending in MoC₂, Mo₂ at 0.5 Å, Mo₂C₂ at 1.9 Å, Mo₂ at 2.3 Å (the cut goes through a plane of Mo₂C₂, and leaves it partly filled, with MoC₂), which ranks 0.15 J/m² behind: electron barrier 0.30 eV, hole barrier 2.92 eV, dipole +4.22 eV and work of separation 1.80 J/m², with a bare work function of 4.51 eV for Mo₂C and Mo–O nearest across (its joined cell's furthest atom, of K, moved 1.41 Å; less sure, for charge in r²SCAN's own bands and a rearranged joined cell)"], "bonding": "shortest distance across 1.89 Å (Mo–O, the film's atom first); contacts within 1.17 times their covalent radii and 0.7 Å of both atoms' shortest: Mo–O 3.5 per nm² at 1.89–1.92 Å, C–K 7.1 per nm² at 2.67–3.05 Å, Mo–K 8.2 per nm² at 3.29–3.79 Å", "structure": {"cell_A": [[0.0, 6.331, 0.0], [-13.431, 0.0, 0.0], [0.0, 0.0, 44.8]], "symbols": "K K O K K O K K O K K O K K O K K O K K O K K O K K O K K O K K O K K O K K O K K O K K O K K O K K O K K O K K O K K O K K O K K O K K O K K O K K O K K O K K O Mo Mo C C Mo Mo Mo Mo C C Mo Mo Mo Mo C C Mo Mo Mo Mo C C Mo Mo Mo Mo C C Mo Mo Mo Mo C C Mo Mo Mo Mo C C Mo Mo Mo Mo C C Mo Mo Mo Mo C C Mo Mo Mo Mo C C Mo Mo Mo Mo C C Mo Mo Mo Mo C C Mo Mo Mo Mo C C Mo Mo Mo Mo C C Mo Mo", "substrate_atoms": 81, "positions_from_the_learned_potential_A": [[-6.71, 1.49, 6.82], [-6.71, 4.84, 6.82], [-8.96, 6.33, 7.1], [-8.95, 4.73, 9.15], [-8.96, 1.6, 9.15], [-6.72, 3.17, 9.01], [-6.72, 1.58, 11.36], [-6.72, 4.75, 11.36], [-8.95, 0.0, 11.36], [-8.95, 4.75, 13.6], [-8.95, 1.58, 13.6], [-6.72, 3.17, 13.6], [-6.72, 1.58, 15.84], [-6.72, 4.75, 15.84], [-8.95, 0.0, 15.84], [-8.95, 4.75, 18.08], [-8.95, 1.58, 18.08], [-6.72, 3.17, 18.08], [-6.75, 1.58, 20.17], [-6.75, 4.78, 20.19], [-8.98, 0.02, 20.42], [-8.89, 4.76, 22.5], [-8.9, 1.66, 22.44], [-6.66, 3.19, 22.39], [-6.46, 1.53, 24.46], [-6.54, 4.6, 24.67], [-8.5, 0.03, 25.14], [-2.24, 1.49, 6.82], [-2.23, 4.84, 6.82], [-4.48, 6.33, 7.1], [-4.48, 4.73, 9.15], [-4.48, 1.6, 9.15], [-2.24, 3.17, 9.01], [-2.24, 1.58, 11.36], [-2.24, 4.75, 11.36], [-4.48, 0.0, 11.36], [-4.48, 4.75, 13.6], [-4.48, 1.58, 13.6], [-2.24, 3.17, 13.6], [-2.24, 1.58, 15.84], [-2.24, 4.75, 15.84], [-4.48, 0.0, 15.84], [-4.48, 4.75, 18.08], [-4.48, 1.58, 18.08], [-2.24, 3.17, 18.08], [-2.11, 1.57, 20.28], [-2.14, 4.73, 20.3], [-4.46, 6.32, 20.3], [-4.47, 4.72, 22.28], [-4.46, 1.69, 22.18], [-2.37, 3.12, 22.57], [-2.85, 1.57, 24.9], [-2.86, 4.56, 24.88], [-4.71, 6.22, 25.5], [-11.19, 1.49, 6.82], [-11.19, 4.84, 6.82], [-0.0, 6.33, 7.1], [-13.43, 4.73, 9.15], [-0.0, 1.6, 9.15], [-11.2, 3.17, 9.01], [-11.19, 1.58, 11.36], [-11.19, 4.75, 11.36], [0.0, 0.0, 11.36], [0.0, 4.75, 13.6], [0.0, 1.58, 13.6], [-11.19, 3.17, 13.6], [-11.19, 1.58, 15.84], [-11.19, 4.75, 15.84], [0.0, 0.0, 15.84], [0.0, 4.75, 18.08], [0.0, 1.58, 18.08], [-11.19, 3.17, 18.08], [-11.28, 1.62, 20.41], [-11.25, 4.76, 20.41], [-13.43, 6.33, 20.57], [-0.1, 4.68, 22.88], [-0.13, 1.56, 22.92], [-11.07, 3.19, 22.77], [-10.68, 1.65, 25.0], [-10.71, 4.75, 25.06], [-0.92, 6.17, 25.05], [-9.5, 0.04, 37.85], [-9.39, 3.25, 37.81], [-10.76, 1.64, 37.98], [-7.44, 3.17, 37.67], [-12.18, 3.01, 37.28], [-12.06, 0.14, 37.21], [-7.49, 1.52, 36.29], [-7.54, 4.72, 36.24], [-8.94, 6.32, 35.96], [-5.55, 4.72, 36.01], [-10.26, 4.63, 35.72], [-10.32, 1.61, 35.7], [-5.7, 6.31, 34.52], [-5.72, 3.16, 34.52], [-7.09, 1.55, 34.25], [-10.42, 3.14, 34.2], [-8.4, 3.19, 33.92], [-8.47, 6.31, 33.94], [-10.55, 1.57, 32.78], [-10.6, 4.71, 32.8], [-11.95, 0.0, 32.49], [-8.59, 4.74, 32.49], [-6.58, 4.73, 32.18], [-6.63, 1.57, 32.2], [-8.72, 6.31, 31.05], [-8.75, 3.18, 31.04], [-10.09, 1.57, 30.75], [-6.74, 3.14, 30.75], [-11.47, 3.17, 30.51], [-11.47, 6.32, 30.5], [-6.85, 1.52, 29.35], [-6.91, 4.72, 29.26], [-8.25, 6.32, 29.05], [-11.62, 4.75, 29.05], [-9.62, 4.75, 28.71], [-9.66, 1.55, 28.71], [-11.79, 0.14, 27.86], [-11.74, 3.06, 27.8], [-6.49, 1.56, 27.17], [-9.83, 3.19, 27.21], [-7.86, 3.12, 27.32], [-7.99, 0.15, 26.98], [-2.78, 0.04, 37.85], [-2.68, 3.25, 37.81], [-4.04, 1.64, 37.98], [-0.73, 3.17, 37.67], [-5.46, 3.01, 37.28], [-5.34, 0.14, 37.21], [-0.78, 1.52, 36.29], [-0.83, 4.72, 36.24], [-2.22, 6.32, 35.96], [-12.26, 4.72, 36.01], [-3.54, 4.63, 35.72], [-3.6, 1.61, 35.7], [-12.41, 6.31, 34.52], [-12.44, 3.16, 34.52], [-0.37, 1.55, 34.25], [-3.71, 3.14, 34.2], [-1.69, 3.19, 33.92], [-1.75, 6.31, 33.94], [-3.84, 1.57, 32.78], [-3.89, 4.71, 32.8], [-5.23, 0.0, 32.49], [-1.88, 4.74, 32.49], [-13.3, 4.73, 32.18], [-13.35, 1.57, 32.2], [-2.01, 6.3, 31.01], [-2.07, 3.19, 31.04], [-3.39, 1.55, 30.7], [-0.05, 3.13, 30.79], [-4.74, 3.18, 30.4], [-4.78, 6.3, 30.44], [-0.18, 1.55, 29.34], [-0.22, 4.69, 29.29], [-1.52, 6.31, 28.95], [-4.93, 4.8, 28.86], [-2.92, 4.75, 28.66], [-2.99, 1.45, 28.64], [-5.09, 0.04, 27.35], [-5.04, 3.0, 27.73], [-13.04, 1.65, 27.07], [-3.09, 3.13, 27.23], [-1.1, 3.08, 27.36], [-0.81, 0.04, 26.91]], "relaxed_positions_A": [[-6.71, 1.49, 6.82], [-6.71, 4.84, 6.82], [-8.96, 6.33, 7.1], [-8.95, 4.73, 9.15], [-8.96, 1.6, 9.15], [-6.72, 3.17, 9.01], [-6.72, 1.58, 11.36], [-6.72, 4.75, 11.36], [-8.95, 0.0, 11.36], [-8.95, 4.75, 13.6], [-8.95, 1.58, 13.6], [-6.72, 3.17, 13.6], [-6.72, 1.58, 15.84], [-6.72, 4.75, 15.84], [-8.95, 0.0, 15.84], [-8.95, 4.75, 18.08], [-8.95, 1.58, 18.08], [-6.72, 3.17, 18.08], [-6.76, 1.56, 20.2], [-6.74, 4.77, 20.2], [-8.97, 0.01, 20.39], [-8.89, 4.73, 22.52], [-8.89, 1.63, 22.52], [-6.64, 3.18, 22.32], [-6.45, 1.55, 24.48], [-6.59, 4.6, 24.66], [-8.5, 0.02, 25.1], [-2.24, 1.49, 6.82], [-2.23, 4.84, 6.82], [-4.48, 6.33, 7.1], [-4.48, 4.73, 9.15], [-4.48, 1.6, 9.15], [-2.24, 3.17, 9.01], [-2.24, 1.58, 11.36], [-2.24, 4.75, 11.36], [-4.48, 0.0, 11.36], [-4.48, 4.75, 13.6], [-4.48, 1.58, 13.6], [-2.24, 3.17, 13.6], [-2.24, 1.58, 15.84], [-2.24, 4.75, 15.84], [-4.48, 0.0, 15.84], [-4.48, 4.75, 18.08], [-4.48, 1.58, 18.08], [-2.24, 3.17, 18.08], [-2.11, 1.57, 20.29], [-2.09, 4.74, 20.36], [-4.45, 6.32, 20.27], [-4.47, 4.73, 22.32], [-4.45, 1.68, 22.18], [-2.35, 3.11, 22.52], [-2.93, 1.54, 24.92], [-2.9, 4.55, 24.93], [-4.77, 6.15, 25.5], [-11.19, 1.49, 6.82], [-11.19, 4.84, 6.82], [-0.0, 6.33, 7.1], [-13.43, 4.73, 9.15], [-0.0, 1.6, 9.15], [-11.2, 3.17, 9.01], [-11.19, 1.58, 11.36], [-11.19, 4.75, 11.36], [0.0, 0.0, 11.36], [0.0, 4.75, 13.6], [0.0, 1.58, 13.6], [-11.19, 3.17, 13.6], [-11.19, 1.58, 15.84], [-11.19, 4.75, 15.84], [0.0, 0.0, 15.84], [0.0, 4.75, 18.08], [0.0, 1.58, 18.08], [-11.19, 3.17, 18.08], [-11.27, 1.6, 20.43], [-11.3, 4.75, 20.45], [-13.42, 6.35, 20.44], [-0.09, 4.5, 23.18], [-0.16, 1.45, 22.98], [-11.08, 3.16, 22.7], [-10.72, 1.63, 25.0], [-10.68, 4.76, 25.07], [-0.99, 6.17, 25.04], [-9.51, 0.05, 37.85], [-9.4, 3.26, 37.81], [-10.77, 1.65, 37.99], [-7.45, 3.19, 37.68], [-12.19, 3.02, 37.29], [-12.06, 0.15, 37.21], [-7.5, 1.54, 36.3], [-7.55, 4.73, 36.24], [-8.95, 6.33, 35.97], [-5.55, 4.74, 36.01], [-10.27, 4.65, 35.73], [-10.33, 1.63, 35.71], [-5.71, 6.33, 34.52], [-5.73, 3.18, 34.52], [-7.1, 1.56, 34.25], [-10.43, 3.15, 34.21], [-8.41, 3.2, 33.93], [-8.47, 6.32, 33.95], [-10.56, 1.58, 32.79], [-10.61, 4.72, 32.8], [-11.95, 0.02, 32.5], [-8.6, 4.76, 32.5], [-6.59, 4.74, 32.19], [-6.64, 1.58, 32.21], [-8.71, 6.35, 31.05], [-8.75, 3.21, 31.04], [-10.1, 1.59, 30.75], [-6.74, 3.18, 30.73], [-11.46, 3.21, 30.54], [-11.5, 6.37, 30.48], [-6.83, 1.5, 29.34], [-6.91, 4.75, 29.23], [-8.27, 6.35, 29.04], [-11.62, 4.74, 29.08], [-9.63, 4.76, 28.69], [-9.66, 1.59, 28.7], [-11.77, 0.16, 27.86], [-11.72, 3.09, 27.77], [-6.5, 1.54, 27.15], [-9.81, 3.21, 27.16], [-7.85, 3.13, 27.33], [-8.03, 0.18, 26.94], [-2.79, 0.05, 37.85], [-2.68, 3.26, 37.81], [-4.05, 1.65, 37.99], [-0.73, 3.19, 37.68], [-5.47, 3.02, 37.29], [-5.35, 0.15, 37.21], [-0.79, 1.54, 36.3], [-0.84, 4.73, 36.24], [-2.23, 6.33, 35.97], [-12.27, 4.74, 36.01], [-3.55, 4.65, 35.73], [-3.61, 1.63, 35.71], [-12.42, 6.33, 34.52], [-12.44, 3.18, 34.52], [-0.38, 1.56, 34.25], [-3.72, 3.15, 34.21], [-1.7, 3.2, 33.93], [-1.76, 6.32, 33.95], [-3.85, 1.58, 32.79], [-3.9, 4.72, 32.8], [-5.24, 0.02, 32.5], [-1.89, 4.76, 32.5], [-13.31, 4.74, 32.19], [-13.35, 1.58, 32.21], [-1.99, 6.34, 31.0], [-2.07, 3.21, 31.04], [-3.39, 1.56, 30.68], [-0.05, 3.16, 30.77], [-4.73, 3.24, 30.45], [-4.8, 6.3, 30.45], [-0.19, 1.58, 29.32], [-0.22, 4.69, 29.28], [-1.53, 6.32, 28.94], [-4.93, 4.78, 28.88], [-2.92, 4.76, 28.62], [-3.02, 1.44, 28.64], [-5.11, 0.0, 27.35], [-5.03, 2.98, 27.71], [-13.01, 1.68, 27.01], [-3.09, 3.12, 27.21], [-1.09, 3.07, 27.37], [-0.82, 0.08, 26.91]], "largest_force_eV_per_A": 0.071}, "notes_on_the_results": {"warnings": ["The Fermi level has reached r²SCAN's own conduction band, whose carriers hold it back, so the barriers are less sure. The edges are read just behind the relaxed atoms."]}, "run_times": ["structure search with the learned potential PET-MAD and D3 (165 atoms): 270 s on 16 vCPUs (AMD EPYC).", "r²SCAN+rVV10 potentials and edges of a bulk crystal in our DFT code (3 atoms): 8 s on 16 vCPUs (AMD EPYC).", "HSE06 band edges of a bulk crystal in our DFT code (3 atoms): 5 s on 16 vCPUs (AMD EPYC).", "r²SCAN+rVV10 relaxation of a slab in our DFT code, 4 runs (165 atoms): 4,329 to 5,545 s each on 16 vCPUs (Intel Xeon).", "r²SCAN+rVV10 single point of a slab in our DFT code, 2 runs (165 atoms): 722 to 1,438 s each on 60 vCPUs (AMD EPYC, Intel Xeon).", "r²SCAN+rVV10 relaxation of a slab in our DFT code, 5 runs (81 to 165 atoms): 84 to 1,230 s each on 16 vCPUs (AMD EPYC, Intel Xeon).", "r²SCAN+rVV10 single point of a slab in our DFT code, 4 runs (81 to 84 atoms): 117 to 232 s each on 16 vCPUs (AMD EPYC, Intel Xeon).", "r²SCAN+rVV10 single point of a slab in our DFT code (165 atoms): 455 s on 60 vCPUs (Intel Xeon)."]}